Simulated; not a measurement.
{"formula": "Ba5Pt2Sn", "space_group": "I4/mcm", "property": "Bader charges", "method": {"name": "r²SCAN, with Bader's analysis of the density", "program": "our DFT code", "known_error": "In our tests on over 100 crystals, our DFT code's and VASP's mean charges of an element differed by 0.01 e in the median, and by about 0.3 e at most, in perchlorates, where our DFT code's match a calculation with all the electrons."}, "notes": ["A Bader charge is not an oxidation state: in a salt it's usually smaller, and in an alloy it also counts how the atoms share the space.", "Our own script averages the atoms' charges, and gives any maximum of the density on a bond between two like atoms of a non-metal or metalloid to those atoms.", "The values leave out spin–orbit coupling."], "caution": "Some of these results are doubtful; see the notes after them.", "structure": {"cell": {"a": 8.621, "c": 15.922}, "sites": [["Ba", "4c", 0, 0, 0], ["Ba", "16l", 0.1721, 0.6721, 0.1346], ["Pt", "8h", 0.3805, 0.8805, 0], ["Sn", "4a", 0, 0, 0.25]], "relaxed_in": "r²SCAN", "starting_structure": "a guess, made by putting other elements into another crystal's structure, and relaxing or resizing it with learned potentials"}, "values": {"mean_charges_e": null}, "ground_state": {"method": "r²SCAN", "program": "our DFT code", "energy_above_hull_meV_per_atom": 23, "magnetic_order": "ferromagnetic", "kind_of_order_is_decided_in_this_method": false}, "notes_on_the_results": {"notes": ["A run for this analysis departs from the ground state's: a moment differs by 0.26 μB. So one of the two isn't converged, or they are in different states. For that reason its figures, which follow, don't count as the crystal's values.", "Bader charges, in e, as each element's mean: Ba +1.07, Pt −1.62 and Sn −2.12.", "The atoms' regions have mean volumes, in Å³, of: Ba 32.5, Pt 37.0 and Sn 59.4.", "The remaining notes are on the crystal's structure and ground state.", "The magnetic order is undecided, since the lowest states are too close to rank with confidence. DFT often gives a metal weak moments that the real one lacks, so this one's may not be real."]}, "run_times": {"this_property": ["Our DFT code, r²SCAN single point with Bader charges (16 atoms, 144 k-points, spin-polarised): 65 s on 16 vCPUs (AMD EPYC)."]}}